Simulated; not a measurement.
{"material": "Pnma Sb₂S₃(100) on F-43m ZnSe(110)", "family": "junctions of semiconductors and insulators", "design": {"substrate": "ZnSe", "film": "Sb2S3", "fit": 1}, "method": "One abrupt interface between two stoichiometric slabs in vacuum, at 0 K, with the film strained to the substrate. Indices are on the axes of each space group's standard setting. Each crystal was relaxed beforehand in r²SCAN+rVV10 in VASP. The learned potential PET-MAD ranked its faces and endings, and with D3 chose the arrangement, and but for magnetic metals and some other magnets set the film's thinning and inner displacements and each slab's far face, which DFT holds as they are. r²SCAN+rVV10 in our DFT code (PAW, 480 eV, dipole correction) relaxed up to 6 Å on each side of the interface, and the same atoms of each slab alone, for up to three pairs of endings. The values are those of the pair with the highest work of separation less the cost of its two cuts, which is the potential's less what the bare slabs gain in DFT. Band edges are those of the unstrained bulk crystals in HSE06, plus any spin–orbit shift from r²SCAN in VASP, lined up by the atoms' potentials in each slab's middle, and followed to the interface along any field there.", "check_against_measurements": {"summary": "The valence offsets were compared with published measurements on 103 pairs, whatever face was measured, and the conduction offsets on 40, many of them derived from measured gaps. They were 0.91 and 0.93 eV off (root mean square). Half of the valence offsets were within 0.38 eV, but 19 missed by over 1 eV, and the worst by 3.9 eV. Sorted afterwards, those with a face that is said to be made neutral by a partly filled plane, or with a warning of a field, did no better than predicting no change, and those with a gap of over 6 eV were about 1.2 eV off. The work and the dipole are unchecked. About a fifth of the library was added after this comparison: most of its magnets, ordered alloys and semimetals, every crystal of over 24 atoms, and those with Pr, Nd or a noble gas.", "properties": {"valence offset": {"bar": "missed, with a mean error in a change of 0.92 eV, against a bar of 0.35 and 1.76 for predicting no change", "least_change_taken_as_resolved": "0.95 eV"}, "conduction offset": {"bar": "missed, with a mean error in a change of 0.70 eV, against a bar of 0.35 and 1.42 for predicting no change", "least_change_taken_as_resolved": "0.95 eV"}}}, "known_limit": "Our DFT code often warns that a k-mesh, which is shifted off Γ, lacks the crystal's symmetry. For 107 bulk crystals with that warning, the HSE06 gaps were within 0.1 eV of VASP's. Its effect on the slabs is untested.", "warnings": ["Nothing tests how far the two crystals would react in time, or whether this interface could be grown. Other faces, endings or oxygen contents can give very different values."], "substrate": {"formula": "ZnSe", "space_group": "F-43m", "lattice_lengths_A": [5.645, 5.645, 5.645], "face": "(110)", "cells_in_the_ending": 1, "outer_planes_before_relaxing": "ZnSe, ZnSe at 2.0 Å", "on_the_relaxed_bare_face": "each element's outermost atom lies at a depth of 0.0 Å for Se and 0.6 Å for Zn", "hse06_gap_eV": 2.34, "r2scan_rvv10_gap_without_spin_orbit_coupling_eV": 1.87, "spin_orbit_coupling_included": true, "bare_ionisation_energy_eV": 6.18, "bare_electron_affinity_eV": 3.84}, "film": {"formula": "Sb2S3", "space_group": "Pnma", "lattice_lengths_A": [11.443, 3.839, 11.22], "face": "(100)", "cells_in_the_ending": 1, "outer_planes_before_relaxing": "S, SbS at 0.8 Å, SbS at 1.9 Å, SbS at 2.8 Å", "on_the_relaxed_bare_face": "each element's outermost atom lies at a depth of 0.0 Å for S and 0.6 Å for Sb", "note": "The lattice lengths are the unstrained crystal's, and the bare levels the strained film's.", "hse06_gap_eV": 1.78, "r2scan_rvv10_gap_without_spin_orbit_coupling_eV": 1.47, "spin_orbit_coupling_included": true, "bare_ionisation_energy_eV": 5.83, "bare_electron_affinity_eV": 4.05}, "fit": "1 cell of Sb₂S₃(100) on 2 of ZnSe(110), with [010] along [1-10], in 45.1 Å² and 80 atoms; the film is strained by +4.0% and +0.6% in the plane and −1.8% along its normal", "values": {"valence_offset_eV": -0.59, "conduction_offset_eV": -1.15, "work_of_separation_J_per_m2": 0.26, "shortest_distance_across_A": 2.52, "interface_dipole_eV": -0.94, "alignment": "staggered (type II), with the lower conduction edge in Sb₂S₃ and the higher valence edge in ZnSe"}, "standard_errors": {}, "definitions": {"valence_offset_eV": "The film's valence edge less the substrate's.", "conduction_offset_eV": "The film's conduction edge less the substrate's.", "work_of_separation_J_per_m2": "The energy to part the interface into two relaxed slabs, with the film still strained.", "shortest_distance_across_A": "The shortest distance between an atom of the substrate and one of the film.", "interface_dipole_eV": "How far joining raises the film's levels against the substrate's, from where a common vacuum level puts them."}, "search": ["the learned potential PET-MAD, with D3's dispersion, relaxed 32 placings, and has a work of separation of 0.32 J/m² for this one", "ZnSe ends, before relaxing and in one cell of its face, in ZnSe, ZnSe at 2.0 Å", "Sb₂S₃ ends, before relaxing and in one cell of its face, in S, SbS at 0.8 Å, SbS at 1.9 Å, SbS at 2.8 Å"], "other_endings": [], "bonding": "shortest distance across 2.52 Å (S–Zn, the film's atom first); contacts within 1.17 times their covalent radii and 0.7 Å of both atoms' shortest: S–Zn 2.2 per nm² at 2.52 Å", "structure": {"cell_A": [[3.991, 0.0, 0.0], [0.0, 11.289, 0.0], [0.0, 0.0, 56.0]], "symbols": "Zn Se Zn Se Zn Se Zn Se Zn Se Zn Se Zn Se Zn Se Zn Se Zn Se Zn Se Zn Se Zn Se Zn Se Zn Se Zn Se Zn Se Zn Se Zn Se Zn Se S Sb S S Sb Sb S S Sb S S Sb S S Sb Sb S S Sb S S Sb S S Sb Sb S S Sb S S Sb S S Sb Sb S S Sb S", "substrate_atoms": 40, "positions_from_the_learned_potential_A": [[1.99, 3.24, 7.66], [3.99, 4.36, 7.03], [0.0, 11.28, 9.09], [2.0, 1.41, 9.2], [2.0, 2.83, 11.19], [0.0, 4.25, 11.15], [0.0, 0.0, 13.16], [2.0, 1.41, 13.16], [2.0, 2.82, 15.16], [0.0, 4.23, 15.16], [0.0, 0.0, 17.16], [2.0, 1.41, 17.16], [2.0, 2.82, 19.15], [0.0, 4.23, 19.15], [3.99, 0.05, 21.1], [1.99, 1.46, 21.18], [1.99, 2.86, 23.24], [3.99, 4.26, 23.26], [3.99, 0.3, 24.61], [1.99, 1.42, 25.27], [1.99, 8.88, 7.66], [3.99, 10.0, 7.03], [0.0, 5.63, 9.09], [2.0, 7.05, 9.2], [2.0, 8.48, 11.19], [0.0, 9.9, 11.15], [0.0, 5.64, 13.16], [2.0, 7.06, 13.16], [2.0, 8.47, 15.16], [0.0, 9.88, 15.16], [0.0, 5.64, 17.16], [2.0, 7.06, 17.16], [2.0, 8.47, 19.15], [0.0, 9.88, 19.15], [3.99, 5.6, 21.19], [1.99, 7.02, 21.11], [1.99, 8.4, 23.11], [3.99, 9.85, 23.02], [3.98, 5.95, 25.09], [1.99, 7.27, 25.18], [1.97, 10.83, 48.97], [3.97, 9.21, 48.34], [3.97, 2.36, 48.22], [1.97, 7.32, 47.27], [1.97, 1.3, 47.06], [3.97, 5.13, 46.43], [3.97, 10.04, 46.06], [1.97, 3.83, 45.41], [1.96, 8.32, 45.04], [3.97, 6.58, 44.4], [1.97, 1.0, 43.39], [3.97, 2.71, 42.75], [3.96, 9.54, 42.46], [1.97, 4.48, 41.68], [1.97, 10.74, 41.39], [3.97, 6.77, 40.78], [3.97, 1.75, 40.49], [1.98, 7.99, 39.72], [1.97, 3.51, 39.43], [3.97, 5.21, 38.79], [1.98, 10.86, 37.75], [3.98, 9.15, 37.13], [3.98, 2.33, 36.84], [1.98, 7.39, 36.05], [1.98, 1.13, 35.77], [3.97, 5.1, 35.16], [3.97, 10.12, 34.87], [1.97, 3.88, 34.1], [1.98, 8.37, 33.8], [3.97, 6.66, 33.18], [1.94, 1.0, 32.12], [3.82, 2.79, 31.41], [3.94, 9.57, 31.16], [1.94, 4.4, 30.34], [1.94, 10.98, 30.04], [3.94, 7.38, 29.8], [3.93, 1.6, 29.24], [1.94, 8.13, 28.45], [1.96, 3.57, 28.02], [3.95, 5.12, 27.42]], "relaxed_positions_A": [[1.99, 3.24, 7.66], [3.99, 4.36, 7.03], [0.0, 11.28, 9.09], [2.0, 1.41, 9.2], [2.0, 2.83, 11.19], [0.0, 4.25, 11.15], [0.0, 0.0, 13.16], [2.0, 1.41, 13.16], [2.0, 2.82, 15.16], [0.0, 4.23, 15.16], [0.0, 0.0, 17.16], [2.0, 1.41, 17.16], [2.0, 2.82, 19.15], [0.0, 4.23, 19.15], [3.99, 0.05, 21.09], [1.99, 1.46, 21.19], [1.99, 2.85, 23.24], [3.99, 4.26, 23.25], [3.99, 0.31, 24.62], [1.99, 1.44, 25.29], [1.99, 8.88, 7.66], [3.99, 10.0, 7.03], [0.0, 5.63, 9.09], [2.0, 7.05, 9.2], [2.0, 8.48, 11.19], [0.0, 9.9, 11.15], [0.0, 5.64, 13.16], [2.0, 7.06, 13.16], [2.0, 8.47, 15.16], [0.0, 9.88, 15.16], [0.0, 5.64, 17.16], [2.0, 7.06, 17.16], [2.0, 8.47, 19.15], [0.0, 9.88, 19.15], [3.99, 5.6, 21.18], [1.99, 7.02, 21.12], [1.99, 8.42, 23.11], [3.99, 9.86, 23.03], [3.98, 5.96, 25.04], [1.99, 7.27, 25.19], [2.0, 10.83, 48.95], [3.99, 9.2, 48.32], [3.99, 2.36, 48.2], [1.99, 7.32, 47.25], [1.99, 1.29, 47.04], [3.99, 5.12, 46.41], [3.99, 10.04, 46.04], [1.99, 3.83, 45.39], [1.99, 8.32, 45.02], [3.99, 6.58, 44.38], [2.0, 1.0, 43.37], [3.99, 2.71, 42.73], [3.99, 9.54, 42.44], [2.0, 4.47, 41.66], [1.99, 10.74, 41.37], [3.99, 6.77, 40.76], [3.99, 1.75, 40.47], [2.0, 7.98, 39.7], [1.99, 3.5, 39.41], [3.99, 5.21, 38.77], [2.0, 10.85, 37.73], [4.0, 9.15, 37.11], [4.0, 2.32, 36.82], [2.0, 7.39, 36.03], [2.0, 1.13, 35.75], [3.99, 5.09, 35.14], [4.0, 10.11, 34.85], [2.0, 3.87, 34.08], [2.0, 8.36, 33.78], [3.99, 6.65, 33.16], [1.94, 0.97, 32.14], [3.77, 2.78, 31.42], [3.95, 9.52, 31.15], [1.94, 4.39, 30.36], [1.94, 10.96, 30.06], [3.95, 7.32, 29.76], [3.93, 1.59, 29.25], [1.96, 8.12, 28.43], [1.96, 3.58, 28.0], [3.96, 5.14, 27.42]], "largest_force_eV_per_A": 0.059}, "run_times": ["structure search with the learned potential PET-MAD and D3 (80 atoms): 175 s on 16 vCPUs (AMD EPYC).", "r²SCAN+rVV10 potentials and edges of a bulk crystal in our DFT code, 2 runs (2 to 20 atoms): 5 to 6 s each on 16 vCPUs (AMD EPYC, Intel Xeon).", "HSE06 band edges of a bulk crystal in our DFT code, 2 runs (2 to 20 atoms): 6 to 18 s each on 16 vCPUs (AMD EPYC).", "r²SCAN+rVV10 relaxation of a slab in our DFT code, 3 runs (40 to 80 atoms): 24 to 106 s each on 16 vCPUs (AMD EPYC).", "r²SCAN+rVV10 single point of a slab in our DFT code, 3 runs (40 to 80 atoms): 26 to 137 s each on 16 vCPUs (AMD EPYC, Intel Xeon)."]}